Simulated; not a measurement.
{"property": "wetting of a surface by a metal: the energies of its first pseudomorphic layers", "metal": "Re", "substrate": "Pt(110)", "series": ["Whole layers on Pt(110), by the metal", "Whole layers of Re, by the substrate"], "slab": "The slab was cut from the bulk crystal, and its lowest 3 atoms are held. Its cell has 11 atoms.", "method": "Plane-wave PAW DFT, with a dipole correction, a 17×12 k-mesh shifted off Γ and 0.15 eV of Gaussian smearing, from which the energies are extrapolated to none. r²SCAN+rVV10 (cutoff 570 eV) chose the structures. PBEsol (420 eV), rev-vdW-DF2 (420 eV) and RPBE (420 eV) relaxed those again wherever they give a value, with no wider search. Each of these has its own lattice constant. In the DFT code each final energy had a search for lower electronic states with collinear spins, which doesn't try every magnetic order. There is no spin–orbit, zero-point or thermal term, and no vibrations were calculated. The free atom is in each method's lowest state, which needn't be the real atom's.", "search": "Each layer has one atom in the face's smallest cell. It was relaxed from each deep hollow of the best stack so far. The stacks of two and three were also built whole on the clean slab, with each layer in either of its two deepest places, and relaxed. Each method then relaxed the best again from a shifted start with no symmetry, while the other places may be saddles. The buried layer began as the first, with its atom and the substrate's top one swapped. The face's smallest cell allows nothing with a longer period, such as a slightly denser or looser layer, a dislocation, a ripple, or an alloy or antiferromagnetic order within a layer, any of which could lie lower. The clean face is unreconstructed too, which favours wetting where the real one reconstructs.", "definitions": "A layer's energy is the best stack's with it less the best without it, for each atom, over the unstrained bulk metal. If the first is negative, a whole layer is lower than large islands on this bare surface, so the metal wets it in equilibrium. If it's positive, this pseudomorphic layer alone doesn't wet.", "known_errors": "This method missed our own mark against measurements. In r²SCAN+rVV10 the first layer's sign gave the observed growth in 29 of 35 pairs, and wrongly said 'wets' in 1 and 'does not wet' in 5, while guessing that metals alone are wetted gets 29. Most of the latter misses are cobalt's. Real growth needn't be in equilibrium, and no nitride or carbide was among those pairs. On twelve of their own faces, metals' layers, which should be zero, were within 0.04 eV of it (about 1% of their cohesive energies). The smallest cell can hold a layer that isn't stable. ", "doubts": ["Some of these results are doubtful; see the notes after them."], "layers'_energies_over_the_bulk_metal_eV": {"layer 1": {"r²SCAN+rVV10": 0.84, "PBEsol": 0.84, "rev-vdW-DF2": 0.84, "RPBE": 0.91}, "layer 2": {"r²SCAN+rVV10": -0.02, "PBEsol": 0.0, "rev-vdW-DF2": 0.0, "RPBE": 0.02}, "layer 3": {"r²SCAN+rVV10": -0.25, "PBEsol": -0.26, "rev-vdW-DF2": -0.24, "RPBE": -0.24}}, "agreement_on_the_sign": {"layer 1": "all 4 methods agree", "layer 2": "too close to tell, as a value is within 0.04 eV of zero", "layer 3": "all 4 methods agree"}, "first_layer's_change_of_the_surface_energy_J_per_m2": {"r²SCAN+rVV10": 1.23, "PBEsol": 1.24, "rev-vdW-DF2": 1.21, "RPBE": 1.29}, "first_layer's_binding_against_free_atoms_eV": {"r²SCAN+rVV10": 7.12, "PBEsol": 7.95, "rev-vdW-DF2": 7.25, "RPBE": 6.13}, "first_layer_buried_under_the_substrate's_top_layer_over_lying_on_it_eV": {"r²SCAN+rVV10": -0.97, "PBEsol": -1.03, "rev-vdW-DF2": -0.97, "RPBE": -0.97}, "free_atom's_unpaired_electrons": {"r²SCAN+rVV10": 5.0, "PBEsol": 5.0, "rev-vdW-DF2": 5.0, "RPBE": 5.0}, "bulk_metal_cohesive_energy_eV": {"r²SCAN+rVV10": 7.96, "PBEsol": 8.79, "rev-vdW-DF2": 8.08, "RPBE": 7.04}, "in_r²SCAN+rVV10": {"surface_cell_ang": [[2.776, 0.0], [0.0, 3.926]], "bulk_metal": "hcp, with a = 2.752 Å and c = 4.453 Å", "principal_strains_of_the_layers_percent": {"against fcc (110) at the same volume per atom": [1.2, 1.2]}, "clean_slab": {"work_function_eV": 5.38}, "with 1 layer": {"neighbours_beneath_from_the_first_layer_up": ["1 Pt at 2.56 Å and 4 Pt at 2.60 Å, and straight above Pt at a depth of 2.56 Å"], "bader_charges_from_the_first_layer_up_e": [0.54], "Hirshfeld_moments_from_the_first_layer_up_muB": [0.64], "top_layer's_d_band_centre_within_-10_to_8_eV_of_the_Fermi_level_eV": -1.17, "work_function_eV": 4.53, "atoms_ang": ["Pt 0.000 0.000 2.000", "Pt 1.388 1.963 3.388", "Pt 0.000 0.000 4.776", "Pt 1.387 1.963 6.178", "Pt -0.001 0.000 7.557", "Pt 1.386 1.963 8.956", "Pt -0.003 0.000 10.338", "Pt 1.385 1.963 11.745", "Pt -0.004 0.000 13.125", "Pt 1.384 1.963 14.527", "Pt -0.004 0.000 16.099", "Re 1.384 1.963 17.089"]}, "with 2 layers": {"neighbours_beneath_from_the_first_layer_up": ["2 Pt at 2.74 Å, 1 Pt at 2.82 Å and 2 Pt at 2.85 Å, and straight above Pt at a depth of 2.82 Å", "2 Re at 2.49 Å, 1 Pt at 2.59 Å and 2 Re at 2.87 Å"], "bader_charges_from_the_first_layer_up_e": [0.34, 0.08], "Hirshfeld_moments_from_the_first_layer_up_muB": [0.0, -0.02], "top_layer's_d_band_centre_within_-10_to_8_eV_of_the_Fermi_level_eV": -0.87, "work_function_eV": 4.6, "atoms_ang": ["Pt 0.000 0.000 2.000", "Pt 1.388 1.963 3.388", "Pt 0.000 0.000 4.776", "Pt 1.389 1.963 6.179", "Pt 0.002 0.000 7.556", "Pt 1.392 1.963 8.955", "Pt 0.003 0.000 10.344", "Pt 1.386 1.963 11.740", "Pt -0.002 0.000 13.138", "Pt 1.394 1.963 14.534", "Pt -0.002 0.000 15.930", "Re 1.495 1.963 17.357", "Re 2.519 3.926 18.506"]}, "with 3 layers": {"neighbours_beneath_from_the_first_layer_up": ["2 Pt at 2.77 Å, 2 Pt at 2.78 Å and 1 Pt at 2.81 Å, and straight above Pt at a depth of 2.81 Å", "1 Pt at 2.73 Å, 2 Re at 2.73 Å and 2 Re at 2.77 Å, and straight above Pt at a depth of 2.73 Å", "1 Re at 2.44 Å, 2 Re at 2.63 Å and 2 Re at 2.66 Å, and straight above Re at a depth of 2.44 Å"], "bader_charges_from_the_first_layer_up_e": [0.47, 0.09, -0.07], "Hirshfeld_moments_from_the_first_layer_up_muB": [0.0, 0.0, -0.01], "top_layer's_d_band_centre_within_-10_to_8_eV_of_the_Fermi_level_eV": -0.8, "work_function_eV": 4.53, "atoms_ang": ["Pt 0.000 0.000 2.000", "Pt 1.388 1.963 3.388", "Pt 0.000 0.000 4.776", "Pt 1.388 1.963 6.180", "Pt 0.001 0.000 7.555", "Pt 1.390 1.962 8.951", "Pt 0.005 -0.001 10.343", "Pt 1.394 1.962 11.733", "Pt 0.006 -0.001 13.141", "Pt 1.392 1.962 14.535", "Pt 0.000 -0.001 15.959", "Re 1.401 1.962 17.347", "Re 2.751 3.925 18.690", "Re 4.171 5.888 19.787"]}, "with the buried layer": {"top_atoms_ang": ["Pt 0.003 0.000 13.130", "Pt 1.391 1.963 14.490", "Re 0.002 0.000 15.821", "Pt 1.390 1.963 17.118"]}}, "notes_on_the_results": {"doubts": ["The program questioned the state or energy of the stack of 1 in r²SCAN+rVV10 (unconfirmed_state), the stack of 2 in r²SCAN+rVV10 (unconfirmed_state), the stack of 2 in RPBE (unconfirmed_state), the stack of 3 in r²SCAN+rVV10 (unconfirmed_state) and the stack of 3 in RPBE (unconfirmed_state).", "The clean slab is magnetic in r²SCAN+rVV10, which may be an artefact, and the energies there include whatever of that magnetism the metal quenches."]}, "run_times": ["r²SCAN+rVV10 relaxation of a bulk metal in the DFT code, 2 runs (1 to 2 atoms): 10 to 18 s each on 8 vCPUs (AMD EPYC).", "r²SCAN+rVV10 relaxation of a clean slab (11 atoms): 303 s on 16 vCPUs (AMD EPYC).", "r²SCAN+rVV10 relaxation of whole layers, with the search for lower states, in the DFT code, 16 runs (12 to 14 atoms): 970 to 5,758 s each on 8 vCPUs (AMD EPYC, AMD EPYC 9755, Intel Xeon).", "r²SCAN+rVV10 relaxation of whole layers from a shifted start, with no symmetry, in the DFT code, 4 runs (12 to 14 atoms): 245 to 774 s each on 8 vCPUs (AMD EPYC).", "PBEsol relaxation of a bulk metal in the DFT code, 2 runs (1 to 2 atoms): 7 to 9 s each on 8 vCPUs (AMD EPYC).", "PBEsol relaxation of a clean slab (11 atoms): 15 s on 16 vCPUs (AMD EPYC).", "PBEsol relaxation of whole layers, with the search for lower states, in the DFT code, 4 runs (12 to 14 atoms): 175 to 292 s each on 8 vCPUs (AMD EPYC).", "PBEsol relaxation of whole layers from a shifted start, with no symmetry, in the DFT code, 4 runs (12 to 14 atoms): 89 to 202 s each on 8 vCPUs (AMD EPYC).", "rev-vdW-DF2 relaxation of a bulk metal in the DFT code, 2 runs (1 to 2 atoms): 9 to 11 s each on 8 vCPUs (AMD EPYC).", "rev-vdW-DF2 relaxation of a clean slab (11 atoms): 21 s on 16 vCPUs (AMD EPYC).", "rev-vdW-DF2 relaxation of whole layers, with the search for lower states, in the DFT code, 4 runs (12 to 14 atoms): 219 to 303 s each on 8 vCPUs (AMD EPYC).", "rev-vdW-DF2 relaxation of whole layers from a shifted start, with no symmetry, in the DFT code, 4 runs (12 to 14 atoms): 78 to 182 s each on 8 vCPUs (AMD EPYC).", "RPBE relaxation of a bulk metal in the DFT code, 2 runs (1 to 2 atoms): 8 s each on 8 vCPUs (AMD EPYC).", "RPBE relaxation of a clean slab (11 atoms): 15 s on 16 vCPUs (AMD EPYC).", "RPBE relaxation of whole layers, with the search for lower states, in the DFT code, 4 runs (12 to 14 atoms): 186 to 494 s each on 8 vCPUs (AMD EPYC).", "RPBE relaxation of whole layers from a shifted start, with no symmetry, in the DFT code, 4 runs (12 to 14 atoms): 99 to 142 s each on 8 vCPUs (AMD EPYC).", "r²SCAN+rVV10 single point of a clean slab, with the search for lower states, in the DFT code (11 atoms): 325 s on 16 vCPUs (AMD EPYC).", "r²SCAN+rVV10 states of a free atom in the DFT code (1 atoms): 43 s on 8 vCPUs (AMD EPYC).", "PBEsol single point of a clean slab, with the search for lower states, in the DFT code (11 atoms): 51 s on 16 vCPUs (AMD EPYC).", "PBEsol states of a free atom in the DFT code (1 atoms): 11 s on 8 vCPUs (AMD EPYC).", "rev-vdW-DF2 single point of a clean slab, with the search for lower states, in the DFT code (11 atoms): 60 s on 16 vCPUs (AMD EPYC).", "rev-vdW-DF2 states of a free atom in the DFT code (1 atoms): 17 s on 8 vCPUs (AMD EPYC).", "RPBE single point of a clean slab, with the search for lower states, in the DFT code (11 atoms): 60 s on 16 vCPUs (AMD EPYC).", "RPBE states of a free atom in the DFT code (1 atoms): 10 s on 8 vCPUs (AMD EPYC)."]}